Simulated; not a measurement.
{"material": "amorphous Si₅₅Ta₄₅ oxynitride with 18% N", "family": "silicate, aluminate and oxynitride glasses", "design": {"Al": 0, "Mg": 0, "Sr": 0, "La": 0, "Y": 0, "Sc": 0, "Ta": 45, "Ti": 0, "nitrogen": 18}, "nominal_atomic_percent": {"Si": 18.08, "Ta": 14.8, "O": 55.04, "N": 12.08}, "method": "One small cell of this glass, which a learned potential quenched from the melt. r²SCAN in the DFT code relaxed the atoms without spin, in a cell whose volume the potential had set, and HSE06 was run on the result. A gap lies between a cell's highest filled and lowest empty levels at Γ, so tail and defect states count. The formation energy is from the elements' crystals and O₂ and N₂ molecules, with no correction. The quench is many orders of magnitude faster than any real melt's, and the glass has no hydrogen or pores, so a deposited film may be denser or lighter. This composition may crystallise, unmix or lose nitrogen when it is really melted.", "check_against_measurements": "None of these values has been checked against measurements.", "atoms_in_the_cell": {"N": 10, "O": 45, "Si": 15, "Ta": 12}, "shows_crystalline_order": false, "formation_energy_ev_per_atom": -2.511, "r2scan_gap_ev": 2.619, "hse06_gap_ev": 3.475, "relaxation": {"converged": true, "steps": 10, "energy_change_ev": -0.362, "largest_force_left_ev_per_angstrom": 0.054}, "structure_from_the_learned_potential": {"cubic_cell_side_angstrom": 10.743, "positions_angstrom": {"N": [[2.487, 0.239, 2.672], [3.854, 9.098, 5.797], [10.365, 0.26, 6.414], [3.1, 3.604, 2.839], [0.924, 1.734, 8.593], [9.797, 6.698, 0.944], [6.833, 6.897, 10.598], [8.92, 8.758, 5.303], [4.7, 1.186, 4.425], [4.124, 6.015, 10.304]], "O": [[6.666, 3.315, 3.161], [9.072, 0.642, 1.599], [5.744, 4.073, 0.316], [0.948, 6.539, 9.04], [8.785, 3.978, 4.423], [7.694, 8.468, 2.734], [3.849, 6.327, 3.361], [1.53, 5.752, 2.21], [1.749, 9.482, 7.544], [5.112, 1.554, 9.812], [4.146, 10.485, 8.163], [7.206, 1.937, 0.412], [4.181, 9.028, 3.225], [10.435, 9.182, 2.011], [4.746, 3.877, 5.1], [7.83, 9.951, 7.774], [0.515, 2.288, 3.575], [1.977, 0.432, 5.632], [10.476, 6.901, 6.657], [4.144, 6.326, 6.082], [1.973, 8.22, 1.284], [6.169, 9.691, 9.662], [8.924, 3.345, 1.86], [10.161, 3.322, 6.539], [0.856, 8.783, 5.2], [1.298, 2.035, 0.576], [3.928, 10.168, 0.062], [8.071, 1.857, 6.037], [10.716, 10.613, 10.486], [8.473, 9.097, 0.225], [9.186, 5.568, 8.561], [2.365, 2.873, 6.29], [10.426, 6.958, 3.894], [6.359, 7.738, 4.781], [7.706, 5.616, 2.531], [4.853, 1.973, 1.635], [2.046, 5.155, 4.769], [7.243, 7.138, 7.82], [6.421, 4.968, 8.848], [7.132, 10.318, 4.718], [7.748, 4.515, 6.702], [3.042, 4.84, 7.919], [3.624, 7.902, 8.27], [9.663, 2.258, 10.339], [9.518, 8.124, 8.847]], "Si": [[10.247, 6.789, 8.288], [8.718, 2.074, 0.886], [7.644, 5.534, 7.962], [2.636, 5.207, 3.224], [9.666, 10.041, 0.878], [7.556, 8.785, 4.314], [10.283, 7.777, 5.287], [5.746, 5.525, 10.246], [0.956, 10.009, 6.234], [5.693, 2.453, 0.328], [8.644, 3.393, 5.928], [4.904, 10.696, 9.58], [0.324, 1.45, 10.112], [3.373, 9.261, 7.438], [8.064, 4.104, 3.003]], "Ta": [[4.898, 2.782, 3.443], [2.883, 6.346, 9.011], [3.2, 9.524, 1.645], [0.346, 7.307, 2.107], [1.799, 2.128, 2.398], [7.619, 8.496, 9.179], [4.527, 7.539, 4.743], [8.017, 7.115, 1.378], [8.431, 10.661, 6.178], [3.281, 4.508, 6.045], [3.457, 10.612, 4.476], [0.739, 1.99, 6.815]]}}, "structure_relaxed_by_dft": {"cubic_cell_side_angstrom": 10.743, "positions_angstrom": {"N": [[2.465, 0.171, 2.627], [3.828, 9.09, 5.743], [10.337, 0.278, 6.375], [3.163, 3.643, 2.842], [0.885, 1.712, 8.562], [9.798, 6.665, 0.999], [6.873, 6.861, 10.643], [8.902, 8.777, 5.346], [4.603, 1.206, 4.422], [4.139, 6.089, 10.332]], "O": [[6.675, 3.284, 3.2], [9.056, 0.618, 1.604], [5.68, 4.068, 0.33], [0.937, 6.522, 9.064], [8.795, 3.978, 4.461], [7.681, 8.483, 2.754], [3.861, 6.376, 3.329], [1.502, 5.741, 2.256], [1.749, 9.522, 7.492], [5.106, 1.539, 9.818], [4.143, 10.496, 8.119], [7.201, 1.954, 0.427], [4.227, 9.053, 3.166], [10.455, 9.162, 2.013], [4.772, 3.845, 5.135], [7.874, 9.977, 7.811], [0.595, 2.302, 3.287], [1.965, 0.441, 5.562], [10.486, 6.901, 6.669], [4.272, 6.304, 6.043], [1.997, 8.173, 1.319], [6.143, 9.679, 9.623], [8.923, 3.319, 1.905], [10.089, 3.315, 6.623], [0.826, 8.781, 5.168], [1.42, 2.017, 0.459], [3.889, 10.132, 10.742], [8.024, 1.881, 6.082], [10.73, 10.618, 10.51], [8.485, 9.075, 0.246], [9.172, 5.564, 8.555], [2.313, 2.919, 6.312], [10.333, 6.953, 3.907], [6.393, 7.694, 4.774], [7.689, 5.592, 2.558], [4.834, 1.96, 1.649], [2.121, 5.212, 4.799], [7.235, 7.162, 7.884], [6.407, 4.959, 8.864], [7.081, 10.298, 4.769], [7.69, 4.559, 6.698], [3.162, 4.913, 7.929], [3.625, 7.907, 8.223], [9.679, 2.265, 10.384], [9.526, 8.119, 8.844]], "Si": [[10.252, 6.774, 8.305], [8.714, 2.057, 0.921], [7.631, 5.548, 7.989], [2.664, 5.242, 3.226], [9.683, 10.032, 0.896], [7.552, 8.791, 4.336], [10.257, 7.777, 5.308], [5.745, 5.529, 10.267], [0.934, 10.027, 6.181], [5.677, 2.438, 0.333], [8.596, 3.42, 5.971], [4.891, 10.69, 9.55], [0.318, 1.448, 10.11], [3.365, 9.268, 7.396], [8.07, 4.081, 3.035]], "Ta": [[4.897, 2.8, 3.456], [2.894, 6.376, 9.03], [3.211, 9.487, 1.606], [0.322, 7.294, 2.157], [1.964, 2.113, 2.255], [7.654, 8.512, 9.199], [4.556, 7.522, 4.747], [8.009, 7.1, 1.439], [8.389, 10.689, 6.191], [3.302, 4.481, 6.062], [3.42, 10.584, 4.413], [0.684, 2.006, 6.807]]}}, "run_times": ["a learned potential's quench at 7 K/ps in LAMMPS, 4 melts to a run, 4 runs (401 to 402 atoms): 3,228 to 3,388 s each on 4 vCPUs (AMD EPYC).", "a learned potential's quench of 6 small cells in LAMMPS (82 atoms): 181 s on 4 vCPUs (AMD EPYC).", "r²SCAN relaxation, 6 runs (82 atoms): 61 to 123 s each on 16 vCPUs (AMD EPYC, Intel Xeon).", "r²SCAN single point, 6 runs (82 atoms): 7 to 10 s each on 16 vCPUs (AMD EPYC, Intel Xeon).", "HSE06 single point, 6 runs (82 atoms): 21 to 37 s each on 16 vCPUs (Intel Xeon)."]}